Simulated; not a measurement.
{"formula": "ThPa3O8", "space_group": "R-3m", "property": "plasma frequency and Fermi velocity", "method": {"name": "r²SCAN", "program": "The DFT code and BoltzTraP2 26.3.1", "known_error": "In our tests on 28 metals, its plasma frequencies missed the measured ones by 13% in the median and were mostly too high, most of all in the magnets Fe and FeSn, at 1.7 and 2.6 times the measured."}, "notes": ["BoltzTraP2 interpolated the bands from 338 irreducible k-points. The sums over the Fermi surface are at 300 K, without spin–orbit coupling. The plasma frequency is Drude's, unscreened. All electrons are taken to have one mean free path λ, which isn't calculated. Correlations that make electrons heavier are left out.", "In reality an actinide's 5f bands are much changed by spin–orbit coupling and by correlation, which are left out, so these figures are only a rough guide wherever those bands reach the Fermi level.", "These are the figures of the magnetic order that is given, and can change much with that order.", "The remaining notes are on the crystal's structure and ground state.", "Few compounds of Pa have been made, so a missing competing phase is likelier than usual.", "A partly filled 5f shell has several states in r²SCAN, and a calculation can end in one that is up to 0.1 eV per atom above the lowest, with another gap and another ranking of the magnetic orders.", "r²SCAN can give a metal moments that are too large, or that the real one lacks, and can choose the wrong order."], "caution": "The crystal's structure or ground state is in some doubt; see the notes after the results.", "values": {"plasma_frequency_eV": 1.63, "rms_fermi_velocity_1e5_m_per_s": 1.75, "resistivity_times_mean_free_path_1e-16_ohm_m2": 36.1, "lowest_plasma_frequency_eV": 0.51, "highest_plasma_frequency_eV": 1.96, "resistivity_times_mean_free_path_along_best_axis_1e-16_ohm_m2": 24.7, "resistivity_times_mean_free_path_along_worst_axis_1e-16_ohm_m2": 432, "spin_polarisation_of_current_percent": 100}, "structure": {"cell": {"a": 3.89, "c": 38.158}, "sites": [["Th", "3a", 0, 0, 0], ["Pa", "3b", 0, 0, 0.5], ["Pa", "6c", 0, 0, 0.2491], ["O", "6c", 0, 0, 0.0643], ["O", "6c", 0, 0, 0.1876], ["O", "6c", 0, 0, 0.3114], ["O", "6c", 0, 0, 0.4379]], "relaxed_in": "r²SCAN", "starting_structure": "a guess, made by putting other elements into another crystal's structure, and relaxing or resizing it with learned potentials"}, "ground_state": {"method": "r²SCAN", "program": "dft", "energy_above_hull_meV_per_atom": 14, "magnetic_order": "ferromagnetic", "kind_of_order_is_decided_in_this_method": false}, "notes_on_the_results": {"notes": ["The plasma frequency is 1.96 eV in the ab plane and 0.51 along c, with a root mean square of 1.63.", "The resistivity times λ is 24.7 × 10⁻¹⁶ Ω m² in the ab plane and 432 along c, with a harmonic mean of 36.1.", "The mean plasma frequency is 1.63 eV for the majority spin and 0.03 eV for the minority spin, which add in squares. In these sums the two spins have 0.46 and 0.00 states per eV and atom. With one relaxation time, the current's spin polarisation is 100%, in favour of the majority spin.", "The remaining notes are on the crystal's structure and ground state.", "The ground state's moments on protactinium are the spins alone, without the orbital moments that spin–orbit coupling brings. The real moments on protactinium, and their order, may be quite different, or they may vanish.", "The magnetic order is undecided, since the lowest states are too close to rank with confidence.", "r²SCAN puts the filled 5f levels of protactinium too high and the empty ones too low, which can close a gap, and then makes its magnetic order unreliable. Such salts are usually insulators, so the real crystal may well have a gap.", "Spin–orbit coupling takes the ground state's density of states at the Fermi level from 0.44 to 0.77 per eV per atom. So large a change may come from a sharp peak, and is then unreliable.", "Spin–orbit coupling takes the ground state's largest spin moment from 0.72 to 0.39 μB."]}, "run_times": {"this_property": ["r²SCAN single point with band energies, 5 runs (12 atoms, 784 k-points, spin-polarised): from 52 s (bands at 49 k-points) to 66 s (bands at 320 k-points) on 16 vCPUs (Intel Xeon), summing to 4.7 min.", "BoltzTraP2, band interpolation and Boltzmann transport, 3 runs (12 atoms, 13 bands): from 5 s (49 irreducible k-points) to 6 s (338 irreducible k-points) on 4 vCPUs (AMD EPYC), summing to 17 s.", "Together these used 76 vCPU-minutes."]}}